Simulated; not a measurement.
{"formula": "Ti3C2O", "space_group": "C2/m", "property": "plasma frequency and Fermi velocity", "method": {"name": "r²SCAN", "program": "The DFT code and BoltzTraP2 26.3.1", "known_error": "In our tests on 28 metals, its plasma frequencies missed the measured ones by 13% in the median and were mostly too high, most of all in the magnets Fe and FeSn, at 1.7 and 2.6 times the measured."}, "notes": ["BoltzTraP2 interpolated the bands from 1241 irreducible k-points. The sums over the Fermi surface are at 300 K, without spin–orbit coupling. The plasma frequency is Drude's, unscreened. All electrons are taken to have one mean free path λ, which isn't calculated. Correlations that make electrons heavier are left out."], "values": {"plasma_frequency_eV": 4.54, "rms_fermi_velocity_1e5_m_per_s": 4.6, "resistivity_times_mean_free_path_1e-16_ohm_m2": 11.8, "lowest_plasma_frequency_eV": 4.01, "highest_plasma_frequency_eV": 4.79, "resistivity_times_mean_free_path_along_best_axis_1e-16_ohm_m2": 10.7, "resistivity_times_mean_free_path_along_worst_axis_1e-16_ohm_m2": 14.4}, "structure": {"cell": {"a": 5.276, "b": 9.124, "c": 5.299, "beta": 109.52}, "sites": [["Ti", "4i", 0.2639, 0, 0.7561], ["Ti", "8j", 0.2487, 0.3388, 0.764], ["C", "2a", 0, 0, 0], ["C", "2d", 0, 0.5, 0.5], ["C", "4g", 0, 0.3333, 0], ["O", "4h", 0, 0.166, 0.5]], "relaxed_in": "r²SCAN", "starting_structure": "a guess, made by putting other elements into another crystal's structure, and relaxing or resizing it with learned potentials"}, "ground_state": {"method": "r²SCAN", "program": "dft", "energy_above_hull_meV_per_atom": 0, "magnetic_order": "none"}, "notes_on_the_results": {"notes": ["The plasma frequency is 4.79 eV at 24° from the normal to the bc plane, 4.78 along b and 4.01 at 24° from c, with a root mean square of 4.54.", "The resistivity times λ is 10.7 × 10⁻¹⁶ Ω m² along b, 10.8 at 24° from the normal to the bc plane and 14.4 at 24° from c, with a harmonic mean of 11.8."]}, "run_times": {"this_property": ["r²SCAN single point with band energies, 5 runs (12 atoms, 448 k-points): from 10 s (bands at 183 k-points) to 19 s (bands at 1,241 k-points) on 16 vCPUs (AMD EPYC), summing to 67 s.", "BoltzTraP2, band interpolation and Boltzmann transport, 3 runs (12 atoms, 5 bands): from 6 s (183 irreducible k-points) to 8 s (1,241 irreducible k-points) on 4 vCPUs (AMD EPYC), summing to 20 s.", "Together these used 19 vCPU-minutes."]}}